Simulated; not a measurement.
{"subject": "Diffusion of O along the Σ7 (21-30)[0001] symmetric tilt boundary of Ru (hcp)", "series": ["Solutes and the host's own atoms diffusing along the Σ7 (21-30)[0001] symmetric tilt boundary of Ru (hcp), in which the moving element changes", "Diffusion of O along grain boundaries of Ru (hcp), in which the boundary changes", "Diffusion of O along the Σ7 (21-30)[0001] symmetric tilt boundary of metals, in which the host changes"], "method": "Plane-wave PAW r²SCAN, at a cutoff of 540 eV, with no spin–orbit coupling, zero-point energy, tunnelling or entropy. The periodic cell has 108 sites and one defect, 8.3 Å from its images. Its size is fixed, as are the atoms at its second boundary, 12.2 Å away. The perfect crystal's cell has 96 sites, and meshes that are about as dense. A learned potential proposed the defect's forms and the hops between them, some of several atoms at once, within about 4.5 Å of the boundary. An optimiser of ours then relaxed on r²SCAN's forces the forms that might be lowest, and the forms and saddles of the lowest routes, aiming at 0.03 eV/Å, on 6 k-points and with a Gaussian smearing of 0.25 eV. Those runs had no spin. Hops in which atoms pass from site to site in a ring round the cell were left out. Each relaxed hop was traced from end to end, in steps that move no atom by more than about 1 Å, so a short one may have no points but its ends and its top. No frequencies were calculated. Each energy is a single point on 39 k-points, with a search for lower electronic states, extrapolated from a smearing of 0.15 eV. There the program solves a few k-points and interpolates to the rest, and the search's trials take a coarser mesh. The other methods are such single points on r²SCAN's deciding structures, on 39 k-points, scaled to their own volume of Ru: PBEsol (510 eV, lengths × 0.9954) and RPBE (510 eV, lengths × 1.0116). Lengths, charges and moments are r²SCAN's. A route is a chain of hops that carries O on without end, at least partly along the named direction, and its migration barrier is its highest point over that defect's lowest form. Each activation energy counts from the lowest state in its own cell, so where the boundary binds the mover it can have a higher one than the crystal and still carry more. An activation energy adds the cost of forming that defect from the lowest state of O in the same cell, with the host's atoms taken from or given to the perfect crystal. O was made to travel only as an interstitial.", "known_errors": "In random cases without a gap, a second search, twice as hard and on another potential, changed the easiest direction's value by 0.03 eV on average (2% of the mean value), and by over 0.1 eV in 4 of 32, and the other direction's by 0.02 eV on average (1% of the mean value), and by over 0.1 eV in 3 of 32. In tests, mostly of metals' grain boundaries, a new search in a cell of about twice the area changed the easiest direction's value by 0.15 eV on average (8% of the mean value), and by over 0.1 eV in 7 of 12, and the other direction's by 0.13 eV on average (6% of the mean value), and by over 0.1 eV in 3 of 11. One ordered boundary or interface at 0 K isn't a real one, which is more disordered and has many routes.", "lab_check": "This sort missed its lab check, of activation energies in metals. Differences between guests in one metal were off by 0.41 eV, or 148% of their measured size. Differences between metals' self-diffusion were off by 0.50 eV, or 54% of their measured size. Most guests' measurements are of the triple product, which includes segregation, and were compared with the route's top over the guest in the perfect crystal. The median of three of our higher-energy boundaries stood for a polycrystal. Each was taken in its easiest direction, though a real polycrystal needs the harder ones too.", "clean_boundary": {"method": "r²SCAN", "crystal": "hcp", "sigma": 7, "disorientation_deg": 21.79, "energy_J_m2": 1.841, "excess_volume_A": 0.29, "work_of_separation_J_m2": 5.22, "roomiest_hole_radius_A": 2.02, "roomiest_hole_radius_in_the_bulk_A": 1.89, "repeat_in_coincidence_cells": 1, "found_by": "A search of 1,330 trials on interatomic potentials, ranked by the learned PET-MAD, varied the grains' slide, the boundary's number of atoms and its repeat, at the crystal's composition. r²SCAN relaxed the lowest candidates, and this is the lowest of those that ended soundly, or the simplest that ties with it."}, "in_the_perfect_crystal": [{"defect": "O on a site", "searched": {"PET-MAD": {"starts": 5, "forms": 1}, "r²SCAN": {"forms": 1}}, "forms": [{"form": "A", "O": {"neighbours_A": {"Ru": [1.97, 1.97, 1.97]}, "next_atom_beyond_those_A": 2.92, "Voronoi_volume_A3": 13.0, "from_the_nearest_Ru_site_A": 1.0, "Bader_charge_e": -0.89}, "over_the_lowest_form_eV": {"r²SCAN": 0.0}}], "lowest_form_over_the_lowest_state_of_O_here_eV": {"r²SCAN": 0.29, "PBEsol": 0.32, "RPBE": 0.17}}, {"defect": "O as an interstitial", "searched": {"PET-MAD": {"starts": 23, "forms": 2, "paths": 17}, "r²SCAN": {"forms": 2, "paths": 1, "further_tops_looked_at": 1}}, "forms": [{"form": "A", "O": {"neighbours_A": {"Ru": [1.87, 1.9, 1.91, 1.91]}, "next_atom_beyond_those_A": 2.8, "Voronoi_volume_A3": 9.8, "Bader_charge_e": -0.98}, "over_the_lowest_form_eV": {"r²SCAN": 0.0}}, {"form": "B", "O": {"neighbours_A": {"Ru": [1.97, 1.97, 1.97, 2.15, 2.15, 2.15]}, "next_atom_beyond_those_A": 3.27, "Voronoi_volume_A3": 8.8, "Bader_charge_e": -1.05}, "over_the_lowest_form_eV": {"r²SCAN": 0.46}}], "lowest_form_over_the_lowest_state_of_O_here_eV": {"r²SCAN": 0.0, "PBEsol": 0.0, "RPBE": 0.0}, "main_hops": [{"hop": 1, "between_forms": ["B", "B"], "atoms_that_move_A": [["O", 2.13]], "O_at_the_top": {"neighbours_A": {"Ru": [1.84, 1.84, 1.84]}, "next_atom_beyond_those_A": 2.68, "Voronoi_volume_A3": 9.6, "Bader_charge_e": -0.95}, "top_over_its_two_ends_eV": {"r²SCAN": [0.67, 0.67]}, "top_over_the_lowest_form_eV": {"r²SCAN": 1.13}}], "lowest_route_in_any_direction": {"hops_in_a_repeat": 2, "repeat_A": 4.26, "highest_hop": 1, "migration_barrier_eV": {"r²SCAN": 1.13, "PBEsol": 1.04, "RPBE": 0.99}}}], "at_the_boundary": [{"defect": "O on a site", "searched": {"PET-MAD": {"starts": 35, "forms": 18}, "r²SCAN": {"forms": 1}}, "forms": [{"form": "A", "O": {"height_A": 0.15, "neighbours_A": {"Ru": [2.03, 2.04, 2.05, 2.23, 2.6]}, "next_atom_beyond_those_A": 3.05, "Voronoi_volume_A3": 13.0, "from_the_nearest_Ru_site_A": 1.17, "Bader_charge_e": -0.97}, "over_the_lowest_form_eV": {"r²SCAN": 0.0}}], "lowest_form_over_the_lowest_state_of_O_here_eV": {"r²SCAN": 0.4, "PBEsol": 0.49, "RPBE": 0.35}}, {"defect": "O as an interstitial", "searched": {"PET-MAD": {"starts": 94, "forms": 42, "paths": 642}, "r²SCAN": {"forms": 13, "paths": 13, "further_tops_looked_at": 21}}, "forms": [{"form": "A", "O": {"height_A": 0.65, "neighbours_A": {"Ru": [1.97, 2.07, 2.09, 2.16, 2.23]}, "next_atom_beyond_those_A": 2.96, "Voronoi_volume_A3": 11.0, "Bader_charge_e": -1.0}, "over_the_lowest_form_eV": {"r²SCAN": 0.0}}, {"form": "B", "O": {"height_A": 0.65, "neighbours_A": {"Ru": [1.95, 2.01, 2.02, 2.21]}, "next_atom_beyond_those_A": 2.59, "Voronoi_volume_A3": 11.0, "Bader_charge_e": -0.97}, "over_the_lowest_form_eV": {"r²SCAN": 0.02}}, {"form": "C", "O": {"height_A": 1.82, "neighbours_A": {"Ru": [1.95, 2.01, 2.02, 2.24]}, "next_atom_beyond_those_A": 2.57, "Voronoi_volume_A3": 11.1, "Bader_charge_e": -0.97}, "host_atoms_well_off_their_sites": 1, "over_the_lowest_form_eV": {"r²SCAN": 0.06}}, {"form": "D", "O": {"height_A": 0.61, "neighbours_A": {"Ru": [2.0, 2.0, 2.01, 2.12]}, "next_atom_beyond_those_A": 2.69, "Voronoi_volume_A3": 11.4, "Bader_charge_e": -0.99}, "over_the_lowest_form_eV": {"r²SCAN": 0.22}}, {"form": "E", "O": {"height_A": 0.54, "neighbours_A": {"Ru": [1.93, 1.93, 1.93, 1.93]}, "next_atom_beyond_those_A": 2.81, "Voronoi_volume_A3": 10.0, "Bader_charge_e": -0.97}, "over_the_lowest_form_eV": {"r²SCAN": 1.35}}, {"form": "F", "O": {"height_A": 0.8, "neighbours_A": {"Ru": [1.9, 1.92, 1.93, 1.98]}, "next_atom_beyond_those_A": 2.74, "Voronoi_volume_A3": 10.6, "Bader_charge_e": -1.0}, "over_the_lowest_form_eV": {"r²SCAN": 1.42}}, {"form": "G", "O": {"height_A": 0.76, "neighbours_A": {"Ru": [1.95, 1.97, 2.0, 2.15]}, "next_atom_beyond_those_A": 2.52, "Voronoi_volume_A3": 10.7, "Bader_charge_e": -0.98}, "host_atoms_well_off_their_sites": 1, "over_the_lowest_form_eV": {"r²SCAN": 1.58}}, {"form": "H", "O": {"height_A": 0.82, "neighbours_A": {"Ru": [1.92, 2.0, 2.04, 2.09, 2.13]}, "next_atom_beyond_those_A": 2.67, "Voronoi_volume_A3": 9.6, "Bader_charge_e": -1.01}, "over_the_lowest_form_eV": {"r²SCAN": 1.84}}, {"form": "I", "O": {"height_A": 0.35, "neighbours_A": {"Ru": [1.92, 2.01, 2.04, 2.1, 2.21]}, "next_atom_beyond_those_A": 2.58, "Voronoi_volume_A3": 9.8, "Bader_charge_e": -1.02}, "over_the_lowest_form_eV": {"r²SCAN": 2.04}}], "lowest_form_over_the_lowest_state_of_O_here_eV": {"r²SCAN": 0.0, "PBEsol": 0.0, "RPBE": 0.0}, "main_hops": [{"hop": 1, "between_forms": ["B", "D"], "atoms_that_move_A": [["O", 0.76]], "O_at_the_top": {"height_A": 0.62, "neighbours_A": {"Ru": [1.96, 2.01, 2.14, 2.23, 2.36]}, "next_atom_beyond_those_A": 2.88, "Voronoi_volume_A3": 11.3, "Bader_charge_e": -0.99}, "top_over_its_two_ends_eV": {"r²SCAN": [0.29, 0.1]}, "top_over_the_lowest_form_eV": {"r²SCAN": 0.32}}, {"hop": 2, "between_forms": ["D", "D"], "atoms_that_move_A": [["O", 0.84]], "O_at_the_top": {"height_A": 0.64, "neighbours_A": {"Ru": [1.98, 2.02, 2.11, 2.23, 2.24]}, "next_atom_beyond_those_A": 3.02, "Voronoi_volume_A3": 11.3, "Bader_charge_e": -1.01}, "top_over_its_two_ends_eV": {"r²SCAN": [0.12, 0.12]}, "top_over_the_lowest_form_eV": {"r²SCAN": 0.34}}, {"hop": 3, "between_forms": ["A", "B"], "atoms_that_move_A": [["O", 1.47]], "O_at_the_top": {"height_A": 0.23, "neighbours_A": {"Ru": [1.92, 1.97, 2.0, 2.35, 2.45]}, "next_atom_beyond_those_A": 2.99, "Voronoi_volume_A3": 11.5, "Bader_charge_e": -0.98}, "top_over_its_two_ends_eV": {"r²SCAN": [0.46, 0.43]}, "top_over_the_lowest_form_eV": {"r²SCAN": 0.46}}, {"hop": 4, "between_forms": ["A", "A"], "atoms_that_move_A": [["O", 1.43]], "O_at_the_top": {"height_A": 0.6, "neighbours_A": {"Ru": [2.03, 2.04, 2.12, 2.16, 2.31, 2.32]}, "next_atom_beyond_those_A": 2.91, "Voronoi_volume_A3": 10.7, "Bader_charge_e": -1.04}, "top_over_its_two_ends_eV": {"r²SCAN": [0.7, 0.7]}, "top_over_the_lowest_form_eV": {"r²SCAN": 0.7}}, {"hop": 5, "between_forms": ["E", "G"], "atoms_that_move_A": [["O", 1.36]], "O_at_the_top": {"height_A": 0.14, "neighbours_A": {"Ru": [1.96, 1.99, 2.05, 2.12, 2.41, 2.53]}, "next_atom_beyond_those_A": 2.92, "Voronoi_volume_A3": 10.4, "Bader_charge_e": -1.01}, "top_over_its_two_ends_eV": {"r²SCAN": [0.64, 0.41]}, "top_over_the_lowest_form_eV": {"r²SCAN": 1.99}}, {"hop": 6, "between_forms": ["I", "H"], "atoms_that_move_A": [["O", 0.86]], "O_at_the_top": {"height_A": 0.52, "neighbours_A": {"Ru": [1.96, 1.98, 1.99, 2.02, 2.35, 2.37]}, "next_atom_beyond_those_A": 3.09, "Voronoi_volume_A3": 9.5, "Bader_charge_e": -1.03}, "top_over_its_two_ends_eV": {"r²SCAN": [0.07, 0.27]}, "top_over_the_lowest_form_eV": {"r²SCAN": 2.11}}, {"hop": 7, "between_forms": ["E", "I"], "atoms_that_move_A": [["O", 1.22]], "O_at_the_top": {"height_A": 0.35, "neighbours_A": {"Ru": [1.95, 1.99, 1.99, 2.06]}, "next_atom_beyond_those_A": 2.45, "Voronoi_volume_A3": 9.6, "Bader_charge_e": -1.01}, "top_over_its_two_ends_eV": {"r²SCAN": [0.82, 0.13]}, "top_over_the_lowest_form_eV": {"r²SCAN": 2.17}}, {"hop": 8, "between_forms": ["F", "H"], "atoms_that_move_A": [["O", 1.44]], "O_at_the_top": {"height_A": 0.76, "neighbours_A": {"Ru": [1.97, 1.97, 2.01, 2.33, 2.4]}, "next_atom_beyond_those_A": 2.82, "Voronoi_volume_A3": 11.2, "Bader_charge_e": -0.99}, "top_over_its_two_ends_eV": {"r²SCAN": [0.84, 0.42]}, "top_over_the_lowest_form_eV": {"r²SCAN": 2.26}}], "lowest_route_along_[0001]": {"hops_in_a_repeat": 6, "repeat_A": {"[0001]": 4.26, "[4-510]": 0.0}, "highest_hop": 4, "migration_barrier_eV": {"r²SCAN": 0.7, "PBEsol": 0.76, "RPBE": 0.67}}, "lowest_route_along_[4-510]": {"hops_in_a_repeat": 7, "repeat_A": {"[0001]": 0.0, "[4-510]": 7.15}, "highest_hop": 8, "migration_barrier_eV": {"r²SCAN": 2.26, "PBEsol": 2.52, "RPBE": 2.13}}}], "result": {"in the perfect crystal": {"carried_in_r²SCAN_by": "O as an interstitial", "activation_energy_eV": {"r²SCAN": 1.13, "PBEsol": 1.04, "RPBE": 0.99}}, "along [0001]": {"carried_in_r²SCAN_by": "O as an interstitial", "activation_energy_eV": {"r²SCAN": 0.7, "PBEsol": 0.76, "RPBE": 0.67}}, "along [4-510]": {"carried_in_r²SCAN_by": "O as an interstitial", "activation_energy_eV": {"r²SCAN": 2.26, "PBEsol": 2.52, "RPBE": 2.13}}, "segregation_energy_eV_negative_if_bound": {"r²SCAN": -2.04, "PBEsol": -2.18, "RPBE": -1.91}, "easiest_top_over_the_lowest_state_in_the_perfect_crystal_eV": {"r²SCAN": -1.34, "PBEsol": -1.42, "RPBE": -1.23}, "easiest_direction_less_the_perfect_crystal_eV": {"r²SCAN": -0.43, "PBEsol": -0.27, "RPBE": -0.31}, "agreement": "The methods agree on the sign. In r²SCAN, PBEsol and RPBE the activation energy is lower along the boundary. They span 0.16 eV, or 37% of the largest.", "with_the_segregation_energy_counted": {"about": "That difference plus the segregation energy is the change in the activation energy of the flux of O, while it's dilute and in equilibrium with the perfect crystal. A strongly bound one soon fills its sites, and then gains less.", "easiest_direction_less_the_perfect_crystal_eV": {"r²SCAN": -2.48, "PBEsol": -2.46, "RPBE": -2.22}, "agreement": "The methods agree on the sign. In r²SCAN, PBEsol and RPBE that flux has a lower activation energy along the boundary. They span 0.26 eV, or 10% of the largest."}, "log10_rates": {"about": "The common logarithm of (kT/h) exp(−E/kT), per second, with that activation energy as E. The prefactor is assumed, and entropies and correlation are left out, so it may be off by a few powers of ten.", "at_100_C": {"easiest direction": {"r²SCAN": 3.4, "PBEsol": 2.6, "RPBE": 3.8, "spread": 1.2}, "perfect crystal": {"r²SCAN": -2.4, "PBEsol": -1.2, "RPBE": -0.5, "spread": 1.9}}, "at_400_C": {"easiest direction": {"r²SCAN": 7.9, "PBEsol": 7.5, "RPBE": 8.1, "spread": 0.6}, "perfect crystal": {"r²SCAN": 4.7, "PBEsol": 5.4, "RPBE": 5.7, "spread": 1.0}}}}, "structures": {"of": "O as an interstitial, at the boundary, relaxed in r²SCAN", "cell_A": [[4.2623, 7.1544, 0.0], [-4.2623, 7.1544, 0.0], [0.0, 0.0, 24.4834]], "boundary_at_z_A": 12.24, "symbols": "Ru Ru Ru Ru Ru Ru Ru Ru Ru Ru Ru Ru Ru Ru Ru Ru Ru Ru Ru Ru Ru Ru Ru Ru Ru Ru Ru Ru Ru Ru Ru Ru Ru Ru Ru Ru Ru Ru Ru Ru Ru Ru Ru Ru Ru Ru Ru Ru Ru Ru Ru Ru Ru Ru Ru Ru Ru Ru Ru Ru Ru Ru Ru Ru Ru Ru Ru Ru Ru Ru Ru Ru Ru Ru Ru Ru Ru Ru Ru Ru Ru Ru Ru Ru Ru Ru Ru Ru Ru Ru Ru Ru Ru Ru Ru Ru Ru Ru Ru Ru Ru Ru Ru Ru Ru Ru Ru Ru O", "lowest_form_A": [[1.07, 2.71, 0.56], [3.2, 4.31, 0.59], [1.07, 0.13, 0.99], [3.2, 1.68, 1.77], [1.07, 2.33, 22.51], [3.2, 6.45, 23.43], [1.07, 4.99, 23.68], [3.2, 1.66, 23.88], [1.07, 9.87, 0.56], [3.2, 11.46, 0.59], [1.07, 7.28, 0.99], [3.2, 8.84, 1.77], [1.07, 9.48, 22.51], [3.2, 13.6, 23.43], [1.07, 12.14, 23.68], [3.2, 8.81, 23.88], [1.07, 4.82, 2.06], [3.2, 6.3, 2.33], [1.07, 2.24, 3.12], [3.2, 3.79, 3.29], [1.07, 6.85, 3.82], [3.2, 1.22, 4.28], [1.07, 4.3, 4.76], [3.2, 5.84, 5.02], [1.07, 1.74, 5.72], [3.2, 3.28, 5.97], [1.07, 6.36, 6.5], [3.2, 0.73, 6.9], [1.07, 3.81, 7.43], [3.2, 5.34, 7.67], [1.07, 1.25, 8.36], [3.2, 2.78, 8.65], [1.08, 5.86, 9.1], [3.21, 0.22, 9.52], [1.08, 3.31, 10.12], [3.21, 4.83, 10.27], [1.13, 0.8, 11.09], [3.2, 2.28, 11.39], [1.01, 5.45, 11.6], [3.22, 4.51, 12.83], [1.07, 2.89, 12.84], [3.75, 7.13, 12.86], [0.99, 5.46, 14.04], [3.19, 2.37, 14.32], [1.09, 0.87, 14.62], [3.19, 4.9, 15.4], [1.06, 3.37, 15.56], [3.2, 0.3, 16.1], [1.07, 5.93, 16.55], [3.19, 2.86, 17.03], [1.06, 1.31, 17.3], [3.19, 5.42, 18.0], [1.06, 3.9, 18.24], [3.2, 0.8, 18.77], [1.06, 6.44, 19.18], [3.19, 3.36, 19.7], [1.06, 1.83, 19.92], [3.2, 5.91, 20.65], [1.06, 4.38, 20.93], [3.2, 1.32, 21.36], [1.06, 6.96, 21.8], [3.2, 3.9, 22.4], [1.07, 11.97, 2.06], [3.2, 13.46, 2.33], [1.07, 9.4, 3.12], [3.2, 10.94, 3.29], [1.07, 14.01, 3.82], [3.2, 8.37, 4.28], [1.07, 11.46, 4.76], [3.2, 13.0, 5.02], [1.07, 8.9, 5.72], [3.2, 10.43, 5.97], [1.07, 13.52, 6.51], [3.2, 7.88, 6.9], [1.07, 10.96, 7.43], [3.2, 12.5, 7.66], [1.07, 8.41, 8.37], [3.2, 9.93, 8.65], [1.06, 13.02, 9.11], [3.21, 7.38, 9.55], [1.06, 10.44, 10.12], [3.2, 11.97, 10.23], [1.03, 7.94, 11.13], [3.22, 9.44, 11.35], [1.11, 12.62, 11.63], [3.18, 11.62, 12.81], [1.05, 10.06, 12.83], [3.1, 14.2, 13.18], [1.11, 12.6, 14.04], [3.21, 9.5, 14.32], [1.01, 8.03, 14.58], [3.2, 12.03, 15.42], [1.05, 10.5, 15.56], [3.19, 7.45, 16.13], [1.06, 13.1, 16.55], [3.19, 10.0, 17.03], [1.06, 8.46, 17.3], [3.19, 12.58, 18.0], [1.06, 11.04, 18.24], [3.19, 7.96, 18.76], [1.06, 13.59, 19.18], [3.19, 10.52, 19.7], [1.06, 8.98, 19.92], [3.2, 13.06, 20.65], [1.06, 11.54, 20.93], [3.2, 8.47, 21.36], [1.06, 14.11, 21.8], [3.2, 11.05, 22.4], [1.78, 7.1, 12.89]], "top_of_the_easiest_route_A": [[1.07, 2.71, 0.56], [3.2, 4.31, 0.59], [1.07, 0.13, 0.99], [3.2, 1.68, 1.77], [1.07, 2.33, 22.51], [3.2, 6.45, 23.43], [1.07, 4.99, 23.68], [3.2, 1.66, 23.88], [1.07, 9.87, 0.56], [3.2, 11.46, 0.59], [1.07, 7.28, 0.99], [3.2, 8.84, 1.77], [1.07, 9.48, 22.51], [3.2, 13.6, 23.43], [1.07, 12.14, 23.68], [3.2, 8.81, 23.88], [1.07, 4.82, 2.06], [3.21, 6.3, 2.33], [1.08, 2.25, 3.12], [3.21, 3.79, 3.29], [1.08, 6.86, 3.81], [3.22, 1.22, 4.27], [1.09, 4.31, 4.76], [3.22, 5.85, 5.02], [1.09, 1.75, 5.72], [3.22, 3.28, 5.97], [1.1, 6.37, 6.5], [3.23, 0.73, 6.89], [1.1, 3.82, 7.42], [3.23, 5.35, 7.67], [1.1, 1.25, 8.35], [3.24, 2.78, 8.63], [1.11, 5.88, 9.11], [3.24, 0.23, 9.51], [1.11, 3.31, 10.1], [3.26, 4.82, 10.27], [1.13, 0.79, 11.08], [3.21, 2.26, 11.39], [1.18, 5.37, 11.59], [3.23, 4.44, 12.87], [1.07, 2.9, 12.84], [3.31, 6.96, 12.26], [0.96, 5.4, 14.07], [3.14, 2.34, 14.34], [1.01, 0.81, 14.59], [3.16, 4.89, 15.42], [1.03, 3.35, 15.58], [3.15, 0.29, 16.12], [1.03, 5.92, 16.56], [3.16, 2.85, 17.04], [1.03, 1.3, 17.31], [3.17, 5.41, 18.01], [1.03, 3.88, 18.25], [3.17, 0.79, 18.79], [1.04, 6.43, 19.19], [3.18, 3.36, 19.7], [1.05, 1.82, 19.93], [3.18, 5.9, 20.66], [1.05, 4.38, 20.93], [3.18, 1.31, 21.36], [1.05, 6.95, 21.81], [3.19, 3.9, 22.41], [1.07, 11.98, 2.06], [3.2, 13.46, 2.33], [1.08, 9.4, 3.12], [3.21, 10.95, 3.29], [1.08, 14.01, 3.82], [3.22, 8.38, 4.27], [1.09, 11.47, 4.76], [3.22, 13.0, 5.02], [1.09, 8.91, 5.71], [3.22, 10.44, 5.96], [1.09, 13.52, 6.5], [3.23, 7.89, 6.87], [1.1, 10.97, 7.42], [3.23, 12.5, 7.66], [1.11, 8.4, 8.34], [3.24, 9.95, 8.63], [1.1, 13.04, 9.11], [3.25, 7.41, 9.54], [1.1, 10.45, 10.1], [3.24, 12.0, 10.25], [1.15, 7.98, 11.0], [3.26, 9.47, 11.34], [1.1, 12.59, 11.62], [3.17, 11.6, 12.8], [1.07, 10.03, 12.83], [3.09, 14.15, 13.4], [1.04, 12.62, 14.04], [3.19, 9.44, 14.29], [0.99, 8.02, 14.67], [3.14, 12.02, 15.4], [1.03, 10.49, 15.57], [3.16, 7.43, 16.16], [1.04, 13.08, 16.55], [3.16, 9.98, 17.04], [1.03, 8.45, 17.32], [3.17, 12.57, 18.0], [1.04, 11.03, 18.25], [3.17, 7.95, 18.77], [1.04, 13.58, 19.18], [3.18, 10.51, 19.7], [1.05, 8.98, 19.94], [3.18, 13.06, 20.66], [1.05, 11.53, 20.93], [3.18, 8.46, 21.36], [1.05, 14.11, 21.81], [3.19, 11.05, 22.41], [1.06, 7.12, 12.84]]}, "run_times": ["search for forms and paths on the learned potential PET-MAD, 15 runs (96 to 109 atoms): 2 to 1,512 s each on 8 vCPUs (AMD EPYC, Intel Xeon).", "search for forms and paths on the learned potential PET-MAD (109 atoms): 4,413 s on 16 vCPUs (AMD EPYC).", "r²SCAN relaxations of forms, paths and saddles in the DFT code, 52 runs (96 to 109 atoms): 68 to 15,947 s each on 8 vCPUs (AMD EPYC, Intel Xeon).", "r²SCAN single point, with a search for lower electronic states, in the DFT code, 3 runs (97 to 108 atoms): 39 to 51 s each on one H100.", "PBEsol stresses of the perfect crystal, for its lattice, in the DFT code (2 atoms): 13 s on 16 vCPUs (AMD EPYC).", "PBEsol single point, with a search for lower electronic states, in the DFT code, 6 runs (108 to 109 atoms): 22 to 26 s each on one H100.", "RPBE stresses of the perfect crystal, for its lattice, in the DFT code (2 atoms): 13 s on 16 vCPUs (AMD EPYC).", "RPBE single point, with a search for lower electronic states, in the DFT code, 6 runs (108 to 109 atoms): 24 to 30 s each on one H100.", "r²SCAN single point, with a search for lower electronic states, in the DFT code, 19 runs (96 to 109 atoms): 357 to 1,935 s each on 16 vCPUs (AMD EPYC, AMD EPYC 9755, Intel Xeon 6975P-C, Intel Xeon Platinum 8124M, Intel Xeon Platinum 8488C).", "PBEsol single point, with a search for lower electronic states, in the DFT code, 4 runs (96 to 97 atoms): 311 to 386 s each on 8 vCPUs (AMD EPYC).", "RPBE single point, with a search for lower electronic states, in the DFT code, 4 runs (96 to 97 atoms): 366 to 413 s each on 8 vCPUs (AMD EPYC).", "r²SCAN single point, with a search for lower electronic states, in the DFT code, 2 runs (97 atoms): 35 to 36 s each on one H200."]}